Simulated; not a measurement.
{"series": "On bare α-Al₂O₃(0001), one Al atom takes 3 Cl and then 2 of a neutral base", "what_changes": "the ligand", "about": "These values are gathered from the members' own records, and the series may have further members that aren't given here. A pair of members is compared in the methods that have both. The methods disagree on it if two put it in opposite orders, each by more than any stated margin, and it's otherwise too close to tell if one is within that margin. Signs are counted likewise. A percentage is null where the mean size is within the margin. Agreement between methods doesn't show that they're right.", "quantities": [{"quantity": "the energy to take up the last ligand, in eV", "methods_and_checks": ["A model of a step in thermal atomic layer etching. Materials and reagents are varied systematically, so this pair needn't be a known or workable etch. Each value is the energy of its equation's right side less the left, so a large positive one is a very unfavourable step. What isn't in square brackets is a gas. Each gas is the one written molecule, though some would condense or form dimers, as those of Al and Ga do strongly. Plane-wave PAW DFT, with no zero-point terms. Learned potentials proposed the structures, r²SCAN+rVV10 converged them, and any other method is a single point on those. RPBE has no dispersion term, so can put a state that dispersion binds, as it does a large adsorbed molecule, far too high. This sort of step hasn't been checked against measurements on surfaces. With two or more ligands on the atom, one search alone can miss a far lower form. "], "members": [{"member": "CH₃CN", "note": "[Al with 3 Cl and 1 CH₃CN, 3 H] + CH₃CN → [Al with 3 Cl and 2 CH₃CN, 3 H]. With 3 Cl and 1 CH₃CN, the Al atom has moved 4.5 Å from its site, and is already partly removed. With 3 Cl and 1 CH₃CN, a ligand is mainly bonded to a neighbouring Al atom. In r²SCAN+rVV10 the first CH₃CN's uptake costs 1.42 eV. So the state with one may be a forced one, or have a lower form, which makes the second's uptake look stronger. With 3 Cl and 2 CH₃CN, the Al atom has moved 7.0 Å from its site, and is already partly removed. By a learned potential, the surface with 3 Cl and 2 CH₃CN on its Al atom and 3 H on its O atoms is metastable by about 2.9 eV. Its own record lists a doubt.", "r²SCAN+rVV10": -0.69, "HSE06-D3(BJ)": -0.73, "rev-vdW-DF2": -0.55, "RPBE": -0.06, "ωB97M-V": -0.59}, {"member": "CO", "note": "[Al with 3 Cl and 1 CO, 3 H] + CO → [Al with 3 Cl and 2 CO, 3 H]. With 3 Cl and 1 CO, 1 of the surface's own O has changed site. That state's energy includes this, on which the methods can differ much. With 3 Cl and 1 CO, the Al atom has moved 5.1 Å from its site, and is already partly removed. In r²SCAN+rVV10 the first CO's uptake costs 2.21 eV. So the state with one may be a forced one, or have a lower form, which makes the second's uptake look stronger. With 3 Cl and 2 CO, the Al atom has moved 5.1 Å from its site, and is already partly removed. By a learned potential, the surface with 3 Cl and 2 CO on its Al atom and 3 H on its O atoms is metastable by about 2.8 eV. Its own record lists a doubt.", "r²SCAN+rVV10": -0.23, "HSE06-D3(BJ)": -0.23, "rev-vdW-DF2": -0.05, "RPBE": 0.65, "ωB97M-V": -0.17}, {"member": "NH₃", "note": "[Al with 3 Cl and 1 NH₃, 3 H] + NH₃ → [Al with 3 Cl and 2 NH₃, 3 H]. With 3 Cl and 1 NH₃, the Al atom has moved 4.6 Å from its site, and is already partly removed. In r²SCAN+rVV10 the first NH₃'s uptake costs 1.04 eV. So the state with one may be a forced one, or have a lower form, which makes the second's uptake look stronger. With 3 Cl and 2 NH₃, the Al atom has moved 5.1 Å from its site, and is already partly removed. By a learned potential, the surface with 3 Cl and 1 NH₃ on its Al atom and 3 H on its O atoms is metastable by about 2.7 eV.", "r²SCAN+rVV10": -1.36, "HSE06-D3(BJ)": -1.29, "rev-vdW-DF2": -1.25, "RPBE": -0.92, "ωB97M-V": -1.3}, {"member": "NMe₃", "note": "[Al with 3 Cl and 1 NMe₃, 3 H] + NMe₃ → [Al with 3 Cl and 2 NMe₃, 3 H]. With 3 Cl and 1 NMe₃, the Al atom has moved 6.3 Å from its site, and is already partly removed. In r²SCAN+rVV10 the first NMe₃'s uptake costs 1.34 eV. So the state with one may be a forced one, or have a lower form, which makes the second's uptake look stronger. With 3 Cl and 2 NMe₃, the Al atom has moved 5.6 Å from its site, and is already partly removed. NMe₃ is trimethylamine. By a learned potential, the surface with 3 Cl and 2 NMe₃ on its Al atom and 3 H on its O atoms is metastable by about 4.6 eV.", "r²SCAN+rVV10": -0.3, "HSE06-D3(BJ)": -0.23, "rev-vdW-DF2": -0.21, "ωB97M-V": -0.33}, {"member": "N₂H₄", "note": "[Al with 3 Cl and 1 N₂H₄, 3 H] + N₂H₄ → [Al with 3 Cl and 2 N₂H₄, 3 H]. With 3 Cl and 1 N₂H₄, the Al atom has moved 4.6 Å from its site, and is already partly removed. In r²SCAN+rVV10 the first N₂H₄'s uptake costs 0.39 eV. So the state with one may be a forced one, or have a lower form, which makes the second's uptake look stronger. With 3 Cl and 2 N₂H₄, the Al atom has moved 6.4 Å from its site, and is already partly removed. By a learned potential, the surface with 3 Cl and 2 N₂H₄ on its Al atom and 3 H on its O atoms is metastable by about 2.1 eV.", "r²SCAN+rVV10": -1.76, "HSE06-D3(BJ)": -1.66, "rev-vdW-DF2": -1.6, "RPBE": -1.03, "ωB97M-V": -1.64}, {"member": "PEt₃", "note": "[Al with 3 Cl and 1 PEt₃, 3 H] + PEt₃ → [Al with 3 Cl and 2 PEt₃, 3 H]. With 3 Cl and 1 PEt₃, the Al atom has moved 4.7 Å from its site, and is already partly removed. With 3 Cl and 1 PEt₃, a ligand is mainly bonded to a neighbouring Al atom. In r²SCAN+rVV10 the first PEt₃'s uptake costs 0.95 eV. So the state with one may be a forced one, or have a lower form, which makes the second's uptake look stronger. With 3 Cl and 2 PEt₃, the Al atom has moved 5.5 Å from its site, and is already partly removed. PEt₃ is triethylphosphine. By a learned potential, the surface with 3 Cl and 2 PEt₃ on its Al atom and 3 H on its O atoms is metastable by about 4.5 eV. Its own record lists a doubt.", "r²SCAN+rVV10": -0.63, "HSE06-D3(BJ)": -0.82, "rev-vdW-DF2": -0.53, "RPBE": 0.69, "ωB97M-V": -0.62}, {"member": "PMe₃", "note": "No reliable value was found."}, {"member": "THF", "note": "[Al with 3 Cl and 1 THF, 3 H] + THF → [Al with 3 Cl and 2 THF, 3 H]. With 3 Cl and 1 THF, the Al atom has moved 4.7 Å from its site, and is already partly removed. In r²SCAN+rVV10 the first THF's uptake costs 1.35 eV. So the state with one may be a forced one, or have a lower form, which makes the second's uptake look stronger. With 3 Cl and 2 THF, the Al atom has moved 4.9 Å from its site, and is already partly removed. THF is tetrahydrofuran. By a learned potential, the surface with 3 Cl and 2 THF on its Al atom and 3 H on its O atoms is metastable by about 3.8 eV. Its own record lists a doubt.", "r²SCAN+rVV10": -0.94, "HSE06-D3(BJ)": -0.89, "rev-vdW-DF2": -0.83, "RPBE": 0.33, "ωB97M-V": -1.04}, {"member": "py", "note": "[Al with 3 Cl and 1 py, 3 H] + pyridine → [Al with 3 Cl and 2 py, 3 H]. With 3 Cl and 1 py, the Al atom has moved 4.6 Å from its site, and is already partly removed. With 3 Cl and 1 py, a ligand is mainly bonded to a neighbouring Al atom. In r²SCAN+rVV10 the first py's uptake costs 1.12 eV. So the state with one may be a forced one, or have a lower form, which makes the second's uptake look stronger. With 3 Cl and 2 py, the Al atom has moved 7.0 Å from its site, and is already partly removed. py is pyridine. By a learned potential, the surface with 3 Cl and 1 py on its Al atom and 3 H on its O atoms is metastable by about 3.0 eV. Its own record lists a doubt.", "r²SCAN+rVV10": -0.88, "HSE06-D3(BJ)": -1.03, "rev-vdW-DF2": -0.73, "RPBE": 0.23, "ωB97M-V": -0.91}]}, {"quantity": "the energy for the atom to leave with its ligands, in eV", "methods_and_checks": ["A model of a step in thermal atomic layer etching. Materials and reagents are varied systematically, so this pair needn't be a known or workable etch. Each value is the energy of its equation's right side less the left, so a large positive one is a very unfavourable step. What isn't in square brackets is a gas. Each gas is the one written molecule, though some would condense or form dimers, as those of Al and Ga do strongly. Plane-wave PAW DFT, with no zero-point terms. Learned potentials proposed the structures, r²SCAN+rVV10 converged them, and any other method is a single point on those. RPBE has no dispersion term, so can put a state that dispersion binds, as it does a large adsorbed molecule, far too high. This sort of step hasn't been checked against measurements on surfaces. With two or more ligands on the atom, one search alone can miss a far lower form. "], "members": [{"member": "CH₃CN", "note": "[Al with 3 Cl and 2 CH₃CN, 3 H] → [vacancy, 3 H] + AlCl₃(CH₃CN)₂. With 3 Cl and 2 CH₃CN, the Al atom has moved 7.0 Å from its site, and is already partly removed. By a learned potential, the surface with 3 Cl and 2 CH₃CN on its Al atom and 3 H on its O atoms is metastable by about 2.9 eV. Its own record lists a doubt.", "r²SCAN+rVV10": 3.17, "HSE06-D3(BJ)": 3.48, "rev-vdW-DF2": 2.81, "RPBE": 1.14, "ωB97M-V": 3.11}, {"member": "CO", "note": "[Al with 3 Cl and 2 CO, 3 H] → [vacancy, 3 H] + AlCl₃(CO)₂. With 3 Cl and 2 CO, the Al atom has moved 5.1 Å from its site, and is already partly removed. By a learned potential, the surface with 3 Cl and 2 CO on its Al atom and 3 H on its O atoms is metastable by about 2.8 eV. Its own record lists a doubt.", "r²SCAN+rVV10": 2.7, "HSE06-D3(BJ)": 2.81, "rev-vdW-DF2": 2.45, "RPBE": 1.06, "ωB97M-V": 2.72}, {"member": "NH₃", "note": "[Al with 3 Cl and 2 NH₃, 3 H] → [vacancy, 3 H] + AlCl₃(NH₃)₂. With 3 Cl and 2 NH₃, the Al atom has moved 5.1 Å from its site, and is already partly removed. By a learned potential, the surface with 3 Cl and 2 NH₃ on its Al atom and 3 H on its O atoms is metastable by about 2.5 eV.", "r²SCAN+rVV10": 3.26, "HSE06-D3(BJ)": 3.47, "rev-vdW-DF2": 3.02, "RPBE": 1.72, "ωB97M-V": 3.2}, {"member": "NMe₃", "note": "[Al with 3 Cl and 2 NMe₃, 3 H] → [vacancy, 3 H] + AlCl₃(NMe₃)₂. With 3 Cl and 2 NMe₃, the Al atom has moved 5.6 Å from its site, and is already partly removed. By a learned potential, the surface with 3 Cl and 2 NMe₃ on its Al atom and 3 H on its O atoms is metastable by about 4.6 eV.", "r²SCAN+rVV10": 1.89, "HSE06-D3(BJ)": 2.14, "rev-vdW-DF2": 1.65, "RPBE": 0.25, "ωB97M-V": 1.93}, {"member": "N₂H₄", "note": "[Al with 3 Cl and 2 N₂H₄, 3 H] → [vacancy, 3 H] + AlCl₃(N₂H₄)₂. With 3 Cl and 2 N₂H₄, the Al atom has moved 6.4 Å from its site, and is already partly removed. By a learned potential, the surface with 3 Cl and 2 N₂H₄ on its Al atom and 3 H on its O atoms is metastable by about 2.1 eV.", "r²SCAN+rVV10": 4.03, "HSE06-D3(BJ)": 4.19, "rev-vdW-DF2": 3.71, "RPBE": 1.95, "ωB97M-V": 3.96}, {"member": "PEt₃", "note": "[Al with 3 Cl and 2 PEt₃, 3 H] → [vacancy, 3 H] + AlCl₃(PEt₃)₂. With 3 Cl and 2 PEt₃, the Al atom has moved 5.5 Å from its site, and is already partly removed. By a learned potential, the surface with 3 Cl and 2 PEt₃ on its Al atom and 3 H on its O atoms is metastable by about 4.5 eV. Its own record lists a doubt.", "r²SCAN+rVV10": 2.82, "HSE06-D3(BJ)": 3.34, "rev-vdW-DF2": 2.52, "RPBE": 0.11, "ωB97M-V": 2.91}, {"member": "PMe₃", "note": "[Al with 3 Cl and 2 PMe₃, 3 H] → [vacancy, 3 H] + AlCl₃(PMe₃)₂. With 3 Cl and 2 PMe₃, the Al atom has moved 7.3 Å from its site, and is already partly removed. By a learned potential, the surface with 3 Cl and 2 PMe₃ on its Al atom and 3 H on its O atoms is metastable by about 3.4 eV.", "r²SCAN+rVV10": 2.32, "HSE06-D3(BJ)": 2.78, "rev-vdW-DF2": 2.04, "ωB97M-V": 2.36}, {"member": "THF", "note": "[Al with 3 Cl and 2 THF, 3 H] → [vacancy, 3 H] + AlCl₃(THF)₂. With 3 Cl and 2 THF, the Al atom has moved 4.9 Å from its site, and is already partly removed. By a learned potential, the surface with 3 Cl and 2 THF on its Al atom and 3 H on its O atoms is metastable by about 3.8 eV. Its own record lists a doubt.", "r²SCAN+rVV10": 2.84, "HSE06-D3(BJ)": 3.18, "rev-vdW-DF2": 2.6, "RPBE": 0.44, "ωB97M-V": 2.97}, {"member": "py", "note": "[Al with 3 Cl and 2 py, 3 H] → [vacancy, 3 H] + AlCl₃(py)₂. With 3 Cl and 2 py, the Al atom has moved 7.0 Å from its site, and is already partly removed. By a learned potential, the surface with 3 Cl and 2 py on its Al atom and 3 H on its O atoms is metastable by about 1.6 eV. Its own record lists a doubt.", "r²SCAN+rVV10": 2.86, "HSE06-D3(BJ)": 3.31, "rev-vdW-DF2": 2.53, "RPBE": 0.63, "ωB97M-V": 2.92}]}, {"quantity": "the energy of the whole removal from this site, in eV", "methods_and_checks": ["A model of a step in thermal atomic layer etching. Materials and reagents are varied systematically, so this pair needn't be a known or workable etch. Each value is the energy of its equation's right side less the left, so a large positive one is a very unfavourable step. What isn't in square brackets is a gas. Each gas is the one written molecule, though some would condense or form dimers, as those of Al and Ga do strongly. Plane-wave PAW DFT, with no zero-point terms. Learned potentials proposed the structures, r²SCAN+rVV10 converged them, and any other method is a single point on those. RPBE has no dispersion term, so can put a state that dispersion binds, as it does a large adsorbed molecule, far too high. This sort of step hasn't been checked against measurements on surfaces. With two or more ligands on the atom, one search alone can miss a far lower form. "], "members": [{"member": "CH₃CN", "note": "[surface] + 3 HCl + 2 CH₃CN → [vacancy, 3 H] + AlCl₃(CH₃CN)₂. Its own record lists a doubt.", "r²SCAN+rVV10": -3.13, "HSE06-D3(BJ)": -2.89, "rev-vdW-DF2": -2.77, "RPBE": -2.31, "ωB97M-V": -2.86}, {"member": "CO", "note": "[surface] + 3 HCl + 2 CO → [vacancy, 3 H] + AlCl₃(CO)₂. Its own record lists a doubt.", "r²SCAN+rVV10": -2.35, "HSE06-D3(BJ)": -2.11, "rev-vdW-DF2": -2.05, "RPBE": -1.75, "ωB97M-V": -1.93}, {"member": "NH₃", "note": "[surface] + 3 HCl + 2 NH₃ → [vacancy, 3 H] + AlCl₃(NH₃)₂.", "r²SCAN+rVV10": -4.09, "HSE06-D3(BJ)": -3.85, "rev-vdW-DF2": -3.66, "RPBE": -3.18, "ωB97M-V": -3.87}, {"member": "NMe₃", "note": "[surface] + 3 HCl + 2 NMe₃ → [vacancy, 3 H] + AlCl₃(NMe₃)₂.", "r²SCAN+rVV10": -4.11, "HSE06-D3(BJ)": -3.82, "rev-vdW-DF2": -3.66, "RPBE": -2.56, "ωB97M-V": -4.01}, {"member": "N₂H₄", "note": "[surface] + 3 HCl + 2 N₂H₄ → [vacancy, 3 H] + AlCl₃(N₂H₄)₂.", "r²SCAN+rVV10": -4.38, "HSE06-D3(BJ)": -4.04, "rev-vdW-DF2": -3.9, "RPBE": -3.25, "ωB97M-V": -4.09}, {"member": "PEt₃", "note": "[surface] + 3 HCl + 2 PEt₃ → [vacancy, 3 H] + AlCl₃(PEt₃)₂. Its own record lists a doubt.", "r²SCAN+rVV10": -3.9, "HSE06-D3(BJ)": -3.84, "rev-vdW-DF2": -3.48, "RPBE": -2.51, "ωB97M-V": -3.64}, {"member": "PMe₃", "note": "[surface] + 3 HCl + 2 PMe₃ → [vacancy, 3 H] + AlCl₃(PMe₃)₂.", "r²SCAN+rVV10": -3.9, "HSE06-D3(BJ)": -3.83, "rev-vdW-DF2": -3.48, "RPBE": -2.77, "ωB97M-V": -3.59}, {"member": "THF", "note": "[surface] + 3 HCl + 2 THF → [vacancy, 3 H] + AlCl₃(THF)₂. Its own record lists a doubt.", "r²SCAN+rVV10": -3.78, "HSE06-D3(BJ)": -3.42, "rev-vdW-DF2": -3.31, "RPBE": -2.33, "ωB97M-V": -3.66}, {"member": "py", "note": "[surface] + 3 HCl + 2 pyridine → [vacancy, 3 H] + AlCl₃(py)₂. Its own record lists a doubt.", "r²SCAN+rVV10": -3.94, "HSE06-D3(BJ)": -3.72, "rev-vdW-DF2": -3.55, "RPBE": -2.76, "ωB97M-V": -3.76}], "agreement": {"margin": 0.03, "all methods but RPBE": {"on_each_member's_sign": {"agree": 9, "disagree": 0}, "on_each_pair's_order": {"agree": 26, "disagree": 3, "too_close_to_tell": 7}}, "all methods": {"on_each_member's_sign": {"agree": 9, "disagree": 0}, "on_each_pair's_order": {"agree": 24, "disagree": 7, "too_close_to_tell": 5}}, "HSE06-D3(BJ) against r²SCAN+rVV10": {"on_each_member's_sign": {"agree": 9, "disagree": 0}, "on_each_pair's_order": {"agree": 28, "disagree": 2, "too_close_to_tell": 6}, "mean_difference": 0.229, "mean_absolute_difference_as_percent_of_the_mean_size": 6.1, "mean_absolute_difference_in_changes_between_members_as_percent_of_their_mean_size": 18.3}, "rev-vdW-DF2 against r²SCAN+rVV10": {"on_each_member's_sign": {"agree": 9, "disagree": 0}, "on_each_pair's_order": {"agree": 34, "disagree": 0, "too_close_to_tell": 2}, "mean_difference": 0.413, "mean_absolute_difference_as_percent_of_the_mean_size": 11.1, "mean_absolute_difference_in_changes_between_members_as_percent_of_their_mean_size": 10.1}, "ωB97M-V against r²SCAN+rVV10": {"on_each_member's_sign": {"agree": 9, "disagree": 0}, "on_each_pair's_order": {"agree": 32, "disagree": 1, "too_close_to_tell": 3}, "mean_difference": 0.241, "mean_absolute_difference_as_percent_of_the_mean_size": 6.5, "mean_absolute_difference_in_changes_between_members_as_percent_of_their_mean_size": 18.1}, "RPBE against r²SCAN+rVV10": {"on_each_member's_sign": {"agree": 9, "disagree": 0}, "on_each_pair's_order": {"agree": 30, "disagree": 2, "too_close_to_tell": 4}, "mean_difference": 1.13, "mean_absolute_difference_as_percent_of_the_mean_size": 30.3, "mean_absolute_difference_in_changes_between_members_as_percent_of_their_mean_size": 57.2}}}, {"quantity": "the energy of the whole removal from the bulk crystal, in eV", "methods_and_checks": ["A model of a step in thermal atomic layer etching. Materials and reagents are varied systematically, so this pair needn't be a known or workable etch. Each value is the energy of its equation's right side less the left, so a large positive one is a very unfavourable step. What isn't in square brackets is a gas. Each gas is the one written molecule, though some would condense or form dimers, as those of Al and Ga do strongly. Plane-wave PAW DFT, with no zero-point terms. Learned potentials proposed the structures, r²SCAN+rVV10 converged them, and any other method is a single point on those. RPBE has no dispersion term, so can put a state that dispersion binds, as it does a large adsorbed molecule, far too high. This sort of step hasn't been checked against measurements on surfaces. With two or more ligands on the atom, one search alone can miss a far lower form. "], "members": [{"member": "CH₃CN", "note": "[Al's share of the crystal] + 3 HCl + 2 CH₃CN → AlCl₃(CH₃CN)₂ + 1.5 H₂O. Its own record lists a doubt.", "r²SCAN+rVV10": -0.21, "HSE06-D3(BJ)": -0.13, "rev-vdW-DF2": -0.21, "RPBE": -0.6, "ωB97M-V": -0.02}, {"member": "CO", "note": "[Al's share of the crystal] + 3 HCl + 2 CO → AlCl₃(CO)₂ + 1.5 H₂O. Its own record lists a doubt.", "r²SCAN+rVV10": 0.57, "HSE06-D3(BJ)": 0.65, "rev-vdW-DF2": 0.51, "RPBE": -0.04, "ωB97M-V": 0.9}, {"member": "NH₃", "note": "[Al's share of the crystal] + 3 HCl + 2 NH₃ → AlCl₃(NH₃)₂ + 1.5 H₂O.", "r²SCAN+rVV10": -1.17, "HSE06-D3(BJ)": -1.08, "rev-vdW-DF2": -1.09, "RPBE": -1.48, "ωB97M-V": -1.03}, {"member": "NMe₃", "note": "[Al's share of the crystal] + 3 HCl + 2 NMe₃ → AlCl₃(NMe₃)₂ + 1.5 H₂O.", "r²SCAN+rVV10": -1.18, "HSE06-D3(BJ)": -1.05, "rev-vdW-DF2": -1.09, "RPBE": -0.85, "ωB97M-V": -1.17}, {"member": "N₂H₄", "note": "[Al's share of the crystal] + 3 HCl + 2 N₂H₄ → AlCl₃(N₂H₄)₂ + 1.5 H₂O.", "r²SCAN+rVV10": -1.45, "HSE06-D3(BJ)": -1.28, "rev-vdW-DF2": -1.34, "RPBE": -1.54, "ωB97M-V": -1.25}, {"member": "PEt₃", "note": "[Al's share of the crystal] + 3 HCl + 2 PEt₃ → AlCl₃(PEt₃)₂ + 1.5 H₂O. Its own record lists a doubt.", "r²SCAN+rVV10": -0.98, "HSE06-D3(BJ)": -1.07, "rev-vdW-DF2": -0.92, "RPBE": -0.81, "ωB97M-V": -0.8}, {"member": "PMe₃", "note": "[Al's share of the crystal] + 3 HCl + 2 PMe₃ → AlCl₃(PMe₃)₂ + 1.5 H₂O.", "r²SCAN+rVV10": -0.98, "HSE06-D3(BJ)": -1.06, "rev-vdW-DF2": -0.92, "RPBE": -1.07, "ωB97M-V": -0.75}, {"member": "THF", "note": "[Al's share of the crystal] + 3 HCl + 2 THF → AlCl₃(THF)₂ + 1.5 H₂O. Its own record lists a doubt.", "r²SCAN+rVV10": -0.86, "HSE06-D3(BJ)": -0.66, "rev-vdW-DF2": -0.74, "RPBE": -0.63, "ωB97M-V": -0.82}, {"member": "py", "note": "[Al's share of the crystal] + 3 HCl + 2 pyridine → AlCl₃(py)₂ + 1.5 H₂O. Its own record lists a doubt.", "r²SCAN+rVV10": -1.02, "HSE06-D3(BJ)": -0.95, "rev-vdW-DF2": -0.99, "RPBE": -1.06, "ωB97M-V": -0.92}], "agreement": {"margin": 0.03, "all methods but RPBE": {"on_each_member's_sign": {"agree": 8, "disagree": 0, "too_close_to_tell": 1}, "on_each_pair's_order": {"agree": 26, "disagree": 3, "too_close_to_tell": 7}}, "all methods": {"on_each_member's_sign": {"agree": 7, "disagree": 1, "too_close_to_tell": 1}, "on_each_pair's_order": {"agree": 24, "disagree": 7, "too_close_to_tell": 5}}, "HSE06-D3(BJ) against r²SCAN+rVV10": {"on_each_member's_sign": {"agree": 9, "disagree": 0}, "on_each_pair's_order": {"agree": 28, "disagree": 2, "too_close_to_tell": 6}, "mean_difference": 0.0722, "mean_absolute_difference_as_percent_of_the_mean_size": 11.8, "mean_absolute_difference_in_changes_between_members_as_percent_of_their_mean_size": 17.5}, "rev-vdW-DF2 against r²SCAN+rVV10": {"on_each_member's_sign": {"agree": 9, "disagree": 0}, "on_each_pair's_order": {"agree": 34, "disagree": 0, "too_close_to_tell": 2}, "mean_difference": 0.0544, "mean_absolute_difference_as_percent_of_the_mean_size": 7.2, "mean_absolute_difference_in_changes_between_members_as_percent_of_their_mean_size": 10.2}, "ωB97M-V against r²SCAN+rVV10": {"on_each_member's_sign": {"agree": 8, "disagree": 0, "too_close_to_tell": 1}, "on_each_pair's_order": {"agree": 32, "disagree": 1, "too_close_to_tell": 3}, "mean_difference": 0.158, "mean_absolute_difference_as_percent_of_the_mean_size": 16.9, "mean_absolute_difference_in_changes_between_members_as_percent_of_their_mean_size": 18.0}, "RPBE against r²SCAN+rVV10": {"on_each_member's_sign": {"agree": 8, "disagree": 1}, "on_each_pair's_order": {"agree": 30, "disagree": 2, "too_close_to_tell": 4}, "mean_difference": -0.0889, "mean_absolute_difference_as_percent_of_the_mean_size": 26.8, "mean_absolute_difference_in_changes_between_members_as_percent_of_their_mean_size": 56.9}}}]}